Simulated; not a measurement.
{"material": "amorphous Si₅₈Sr₄₂ oxide", "family": "silicate, aluminate and oxynitride glasses", "design": {"Al": 0, "Mg": 0, "Sr": 42, "La": 0, "Y": 0, "Sc": 0, "Ta": 0, "Ti": 0, "nitrogen": 0}, "nominal_atomic_percent": {"Si": 22.48, "Sr": 16.28, "O": 61.24}, "method": "One small cell of this glass, which a learned potential quenched from the melt. r²SCAN in the DFT code relaxed the atoms without spin, in a cell whose volume the potential had set, and HSE06 was run on the result. A gap lies between a cell's highest filled and lowest empty levels at Γ, so tail and defect states count. The formation energy is from the elements' crystals and O₂ and N₂ molecules, with no correction. The quench is many orders of magnitude faster than any real melt's, and the glass has no hydrogen or pores, so a deposited film may be denser or lighter. This composition may crystallise or unmix when it is really melted.", "check_against_measurements": "None of these values has been checked against measurements.", "atoms_in_the_cell": {"O": 49, "Si": 18, "Sr": 13}, "shows_crystalline_order": false, "formation_energy_ev_per_atom": -3.107, "r2scan_gap_ev": 4.095, "hse06_gap_ev": 5.154, "relaxation": {"converged": true, "steps": 6, "energy_change_ev": -0.147, "largest_force_left_ev_per_angstrom": 0.054}, "structure_from_the_learned_potential": {"cubic_cell_side_angstrom": 10.67, "positions_angstrom": {"O": [[6.94, 2.805, 2.176], [8.429, 1.26, 5.474], [4.701, 2.782, 0.624], [7.861, 8.112, 2.271], [3.613, 1.614, 4.326], [1.618, 2.946, 5.52], [9.293, 3.927, 0.047], [4.439, 4.905, 8.967], [9.759, 3.559, 5.465], [10.149, 9.316, 2.86], [4.633, 0.793, 8.783], [8.03, 0.37, 8.856], [7.877, 3.178, 7.206], [5.996, 0.469, 4.835], [8.25, 5.08, 2.88], [0.115, 2.057, 3.544], [0.827, 4.705, 3.684], [3.763, 10.082, 6.67], [4.105, 8.979, 0.149], [4.053, 9.615, 3.827], [5.105, 0.808, 2.352], [2.024, 9.822, 1.423], [2.801, 6.251, 6.634], [9.23, 7.13, 5.372], [8.156, 8.051, 7.551], [0.064, 3.484, 8.505], [3.246, 7.6, 2.325], [5.682, 6.892, 0.609], [3.651, 2.214, 6.9], [10.294, 6.831, 0.652], [1.24, 4.853, 10.447], [8.732, 10.221, 0.734], [7.152, 3.437, 4.653], [1.967, 0.571, 8.282], [5.196, 7.545, 8.785], [10.257, 9.493, 6.452], [1.904, 8.264, 4.552], [0.537, 6.633, 8.683], [5.459, 5.953, 6.692], [6.984, 5.468, 8.89], [4.335, 7.007, 4.612], [6.582, 9.251, 10.154], [6.765, 1.165, 0.288], [7.763, 9.353, 5.361], [3.924, 4.262, 5.261], [0.669, 2.238, 0.136], [7.967, 0.066, 3.081], [5.656, 5.001, 3.006], [2.145, 7.314, 0.041]], "Si": [[5.41, 8.124, 10.334], [8.993, 8.492, 6.254], [8.708, 9.454, 2.229], [3.34, 8.117, 3.891], [0.399, 3.375, 4.417], [5.806, 1.923, 1.385], [7.592, 0.137, 4.65], [3.47, 0.672, 7.641], [3.235, 2.786, 5.43], [0.768, 6.481, 10.273], [2.778, 8.489, 0.997], [6.982, 4.142, 3.171], [4.076, 5.84, 5.783], [7.567, 10.547, 10.295], [0.1, 3.605, 10.135], [8.262, 2.913, 5.695], [5.539, 5.944, 8.379], [4.682, 0.442, 3.878]], "Sr": [[10.516, 6.82, 3.254], [6.139, 2.828, 8.885], [1.232, 10.551, 3.714], [6.178, 9.601, 7.546], [10.126, 1.121, 7.764], [6.934, 6.976, 4.145], [8.021, 6.047, 0.599], [2.211, 4.449, 8.015], [1.754, 8.413, 7.099], [9.343, 2.031, 1.641], [2.794, 1.002, 10.646], [4.074, 5.191, 1.117], [9.084, 5.519, 7.585]]}}, "structure_relaxed_by_dft": {"cubic_cell_side_angstrom": 10.67, "positions_angstrom": {"O": [[6.921, 2.819, 2.156], [8.48, 1.273, 5.407], [4.668, 2.776, 0.635], [7.857, 8.111, 2.236], [3.642, 1.626, 4.353], [1.636, 2.924, 5.497], [9.286, 3.943, 0.034], [4.433, 4.901, 8.988], [9.78, 3.579, 5.378], [10.143, 9.314, 2.814], [4.628, 0.793, 8.796], [7.963, 0.387, 8.87], [7.938, 3.153, 7.181], [6.027, 0.498, 4.836], [8.204, 5.102, 2.864], [0.176, 2.056, 3.486], [0.887, 4.698, 3.647], [3.762, 10.081, 6.69], [4.077, 8.974, 0.132], [4.085, 9.628, 3.853], [5.085, 0.822, 2.369], [2.029, 9.799, 1.447], [2.804, 6.295, 6.625], [9.234, 7.168, 5.35], [8.177, 8.054, 7.555], [0.03, 3.537, 8.468], [3.294, 7.609, 2.356], [5.653, 6.858, 0.606], [3.656, 2.204, 6.919], [10.3, 6.816, 0.66], [1.224, 4.819, 10.459], [8.713, 10.206, 0.694], [7.175, 3.46, 4.649], [1.979, 0.563, 8.293], [5.183, 7.536, 8.79], [10.262, 9.51, 6.453], [1.927, 8.274, 4.555], [0.584, 6.641, 8.708], [5.462, 5.95, 6.709], [6.99, 5.463, 8.882], [4.363, 7.026, 4.638], [6.558, 9.223, 10.156], [6.706, 1.142, 0.302], [7.772, 9.38, 5.376], [3.918, 4.272, 5.316], [0.61, 2.194, 0.029], [7.962, 0.053, 3.062], [5.6, 4.964, 3.033], [2.166, 7.268, 0.11]], "Si": [[5.379, 8.098, 10.348], [9.004, 8.504, 6.259], [8.701, 9.455, 2.194], [3.366, 8.132, 3.915], [0.447, 3.373, 4.372], [5.779, 1.927, 1.395], [7.616, 0.144, 4.634], [3.476, 0.661, 7.659], [3.251, 2.789, 5.462], [0.781, 6.458, 10.303], [2.79, 8.475, 1.029], [6.951, 4.142, 3.169], [4.081, 5.857, 5.809], [7.511, 10.537, 10.303], [0.066, 3.599, 10.092], [8.31, 2.913, 5.664], [5.533, 5.93, 8.401], [4.703, 0.455, 3.901]], "Sr": [[10.521, 6.796, 3.24], [6.159, 2.811, 8.852], [1.158, 10.517, 3.78], [6.178, 9.565, 7.548], [10.16, 1.119, 7.87], [6.938, 6.986, 4.093], [8.033, 6.061, 0.555], [2.185, 4.528, 8.038], [1.755, 8.445, 7.123], [9.356, 2.065, 1.624], [2.77, 0.974, 10.657], [4.006, 5.17, 1.154], [9.082, 5.535, 7.579]]}}, "run_times": ["a learned potential's quench at 7 K/ps in LAMMPS, 4 melts to a run, 4 runs (400 atoms): 2,784 to 5,214 s each on 4 vCPUs (AMD EPYC).", "a learned potential's quench of 6 small cells in LAMMPS (80 atoms): 303 s on 4 vCPUs (AMD EPYC).", "r²SCAN relaxation, 6 runs (80 atoms): 40 to 64 s each on 16 vCPUs (Intel Xeon).", "r²SCAN single point, 6 runs (80 atoms): 7 to 14 s each on 16 vCPUs (Intel Xeon).", "HSE06 single point, 6 runs (80 atoms): 21 to 28 s each on 16 vCPUs (Intel Xeon)."]}